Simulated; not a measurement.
{"material": "F-43m ScNiSb(110) on Fddd SrN₆(011)", "family": "junctions of semiconductors and insulators", "design": {"substrate": "SrN6", "film": "ScNiSb", "fit": 1}, "method": "One abrupt interface between two stoichiometric slabs in vacuum, at 0 K, with the film strained to the substrate. Indices are on the axes of each space group's standard setting. Each crystal was relaxed beforehand in r²SCAN+rVV10 in VASP. The learned potential PET-MAD ranked its faces and endings, and with D3 chose the arrangement, and but for magnetic metals and some other magnets set the film's thinning and inner displacements and each slab's far face, which DFT holds as they are. r²SCAN+rVV10 in our DFT code (PAW, 480 eV, dipole correction) relaxed up to 6 Å on each side of the interface, and the same atoms of each slab alone, for up to three pairs of endings. The values are those of the pair with the highest work of separation less the cost of its two cuts, which is the potential's less what the bare slabs gain in DFT. Band edges are those of the unstrained bulk crystals in HSE06, plus any spin–orbit shift from r²SCAN in VASP, lined up by the atoms' potentials in each slab's middle, and followed to the interface along any field there.", "check_against_measurements": {"summary": "The valence offsets were compared with published measurements on 103 pairs, whatever face was measured, and the conduction offsets on 40, many of them derived from measured gaps. They were 0.91 and 0.93 eV off (root mean square). Half of the valence offsets were within 0.38 eV, but 19 missed by over 1 eV, and the worst by 3.9 eV. Sorted afterwards, those with a face that is said to be made neutral by a partly filled plane, or with a warning of a field, did no better than predicting no change, and those with a gap of over 6 eV were about 1.2 eV off. The work and the dipole are unchecked. About a fifth of the library was added after this comparison: most of its magnets, ordered alloys and semimetals, every crystal of over 24 atoms, and those with Pr, Nd or a noble gas.", "properties": {"valence offset": {"bar": "missed, with a mean error in a change of 0.92 eV, against a bar of 0.35 and 1.76 for predicting no change", "least_change_taken_as_resolved": "0.95 eV"}, "conduction offset": {"bar": "missed, with a mean error in a change of 0.70 eV, against a bar of 0.35 and 1.42 for predicting no change", "least_change_taken_as_resolved": "0.95 eV"}}}, "known_limit": "Our DFT code often warns that a k-mesh, which is shifted off Γ, lacks the crystal's symmetry. For 107 bulk crystals with that warning, the HSE06 gaps were within 0.1 eV of VASP's. Its effect on the slabs is untested.", "warnings": ["Nothing tests how far the two crystals would react in time, or whether this interface could be grown. Other faces, endings or oxygen contents can give very different values."], "substrate": {"formula": "SrN6", "space_group": "Fddd", "lattice_lengths_A": [6.105, 11.567, 11.611], "face": "(011)", "cells_in_the_ending": 1, "outer_planes_before_relaxing": "N₂, N₂ at 0.5 Å, N₂ at 1.1 Å, Sr₂ at 1.6 Å", "on_the_relaxed_bare_face": "each element's outermost atom lies at a depth of 0.0 Å for N and 1.5 Å for Sr", "hse06_gap_eV": 4.91, "r2scan_rvv10_gap_without_spin_orbit_coupling_eV": 4.04, "spin_orbit_coupling_included": true, "bare_ionisation_energy_eV": 7.14, "bare_electron_affinity_eV": 2.22}, "film": {"formula": "ScNiSb", "space_group": "F-43m", "lattice_lengths_A": [6.066, 6.066, 6.066], "face": "(110)", "cells_in_the_ending": 1, "outer_planes_before_relaxing": "ScNiSb, ScNiSb at 2.1 Å", "on_the_relaxed_bare_face": "each element's outermost atom lies at a depth of 0.0 Å for Sb, 0.2 Å for Sc and 0.3 Å for Ni", "note": "The lattice lengths are the unstrained crystal's, and the bare levels the strained film's.", "hse06_gap_eV": 0.36, "r2scan_rvv10_gap_without_spin_orbit_coupling_eV": 0.35, "spin_orbit_coupling_included": true, "bare_ionisation_energy_eV": 3.94, "bare_electron_affinity_eV": 3.58}, "fit": "2 cells of ScNiSb(110) on 1 of SrN₆(011), with [001] along [100], in 50.0 Å² and 136 atoms; the film is strained by +0.7% and −4.5% in the plane and +1.5% along its normal", "values": {"valence_offset_eV": 3.78, "conduction_offset_eV": -0.77, "work_of_separation_J_per_m2": 1.03, "shortest_distance_across_A": 2.02, "interface_dipole_eV": 0.59, "alignment": "straddling (type I), with the lower conduction edge in ScNiSb and the higher valence edge in ScNiSb"}, "standard_errors": {}, "definitions": {"valence_offset_eV": "The film's valence edge less the substrate's.", "conduction_offset_eV": "The film's conduction edge less the substrate's.", "work_of_separation_J_per_m2": "The energy to part the interface into two relaxed slabs, with the film still strained.", "shortest_distance_across_A": "The shortest distance between an atom of the substrate and one of the film.", "interface_dipole_eV": "How far joining raises the film's levels against the substrate's, from where a common vacuum level puts them."}, "search": ["the learned potential PET-MAD, with D3's dispersion, relaxed 32 placings, and has a work of separation of 1.15 J/m² for this one", "SrN₆ ends, before relaxing and in one cell of its face, in N₂, N₂ at 0.5 Å, N₂ at 1.1 Å, Sr₂ at 1.6 Å", "ScNiSb ends, before relaxing and in one cell of its face, in ScNiSb, ScNiSb at 2.1 Å"], "other_endings": [], "bonding": "shortest distance across 2.02 Å (Ni–N, the film's atom first); contacts within 1.17 times their covalent radii and 0.7 Å of both atoms' shortest: Ni–N 4.0 per nm² at 2.02–2.18 Å, Sc–N 6.0 per nm² at 2.37–2.67 Å, Sb–Sr 4.0 per nm² at 3.43–3.48 Å", "structure": {"cell_A": [[6.105, 0.0, 0.0], [0.0, 8.195, 0.0], [0.0, 0.0, 57.6]], "symbols": "N N N N N N Sr Sr N N N N N N N N N N N N Sr Sr N N N N N N N N N N N N Sr Sr N N N N N N N N N N N N Sr Sr N N N N N N N N N N N N Sr Sr N N N N N N Sc Ni Sb Sc Ni Sb Sc Ni Sb Sc Ni Sb Sc Ni Sb Sc Ni Sb Sc Ni Sb Sc Ni Sb Sc Ni Sb Sc Ni Sb Sc Ni Sb Sc Ni Sb Sc Ni Sb Sc Ni Sb Sc Ni Sb Sc Ni Sb Sc Ni Sb Sc Ni Sb Sc Ni Sb Sc Ni Sb Sc Ni Sb Sc Ni Sb", "substrate_atoms": 70, "positions_from_the_learned_potential_A": [[0.57, 3.42, 7.26], [0.95, 7.52, 7.27], [1.55, 2.92, 7.61], [6.08, 7.01, 7.62], [2.57, 2.42, 7.98], [5.06, 6.51, 7.98], [4.59, 3.97, 8.75], [3.03, 8.06, 8.75], [5.19, 1.39, 9.24], [2.43, 5.48, 9.23], [6.1, 0.88, 9.77], [1.53, 4.98, 9.77], [0.91, 0.36, 10.28], [0.62, 4.45, 10.28], [3.69, 7.64, 11.29], [3.94, 3.55, 11.3], [4.58, 7.1, 11.82], [3.05, 3.01, 11.82], [5.47, 6.59, 12.38], [2.16, 2.49, 12.38], [1.53, 8.15, 12.85], [6.1, 4.05, 12.85], [2.16, 5.61, 13.31], [5.47, 1.51, 13.31], [3.05, 5.08, 13.87], [4.58, 0.98, 13.87], [3.94, 4.52, 14.41], [3.69, 0.42, 14.41], [0.64, 3.6, 15.39], [0.89, 7.69, 15.39], [1.53, 3.04, 15.92], [6.1, 7.14, 15.92], [2.41, 2.51, 16.48], [5.22, 6.6, 16.48], [4.58, 4.07, 16.94], [3.05, 8.16, 16.94], [5.22, 1.53, 17.41], [2.41, 5.63, 17.41], [6.1, 1.0, 17.97], [1.53, 5.09, 17.97], [0.89, 0.44, 18.5], [0.64, 4.54, 18.5], [3.69, 7.71, 19.48], [3.94, 3.61, 19.48], [4.58, 7.15, 20.02], [3.05, 3.05, 20.02], [5.47, 6.62, 20.58], [2.16, 2.52, 20.58], [1.53, 8.18, 21.04], [6.1, 4.08, 21.04], [2.16, 5.64, 21.56], [5.48, 1.53, 21.61], [3.05, 5.13, 22.1], [4.58, 1.02, 22.14], [3.95, 4.59, 22.63], [3.67, 0.48, 22.64], [0.62, 3.74, 23.72], [0.94, 7.74, 23.74], [1.51, 3.18, 24.22], [0.02, 7.23, 24.25], [2.4, 2.65, 24.76], [5.2, 6.75, 24.79], [4.53, 4.25, 25.1], [3.08, 0.14, 25.11], [5.31, 1.63, 25.35], [2.32, 5.73, 25.59], [6.06, 1.29, 26.16], [1.51, 5.26, 26.3], [0.7, 0.99, 27.05], [0.66, 4.76, 26.97], [0.95, 3.15, 50.16], [5.48, 5.2, 50.01], [3.97, 3.15, 50.34], [4.02, 5.2, 48.05], [2.49, 3.15, 48.0], [0.96, 5.2, 48.01], [0.97, 3.15, 45.85], [5.55, 5.2, 45.85], [3.99, 3.15, 45.86], [4.02, 5.2, 43.7], [2.5, 3.15, 43.7], [0.94, 5.2, 43.7], [0.97, 3.15, 41.52], [5.55, 5.2, 41.52], [3.99, 3.15, 41.52], [4.02, 5.2, 39.35], [2.5, 3.15, 39.35], [0.94, 5.2, 39.35], [0.97, 3.15, 37.17], [5.55, 5.2, 37.17], [3.99, 3.15, 37.17], [4.02, 5.2, 35.0], [2.5, 3.15, 35.0], [0.94, 5.2, 35.0], [0.98, 3.17, 32.85], [5.55, 5.2, 32.83], [3.99, 3.16, 32.84], [4.03, 5.21, 30.62], [2.49, 3.16, 30.68], [0.94, 5.2, 30.66], [0.99, 3.09, 28.5], [5.57, 5.2, 28.53], [3.96, 3.12, 28.43], [0.95, 7.25, 50.16], [5.48, 1.1, 50.01], [3.97, 7.25, 50.34], [4.02, 1.1, 48.05], [2.49, 7.25, 48.0], [0.96, 1.1, 48.01], [0.97, 7.25, 45.85], [5.55, 1.1, 45.85], [3.99, 7.25, 45.86], [4.02, 1.1, 43.7], [2.5, 7.25, 43.7], [0.94, 1.1, 43.7], [0.97, 7.25, 41.52], [5.55, 1.1, 41.52], [3.99, 7.25, 41.52], [4.02, 1.1, 39.35], [2.5, 7.25, 39.35], [0.94, 1.1, 39.35], [0.97, 7.25, 37.17], [5.55, 1.1, 37.17], [3.99, 7.25, 37.17], [4.02, 1.1, 35.0], [2.5, 7.25, 35.0], [0.94, 1.1, 35.0], [0.98, 7.23, 32.84], [5.54, 1.1, 32.87], [3.99, 7.24, 32.84], [4.01, 1.1, 30.69], [2.48, 7.24, 30.68], [0.96, 1.1, 30.75], [0.94, 7.32, 28.54], [5.51, 1.09, 28.75], [3.94, 7.24, 28.4]], "relaxed_positions_A": [[0.57, 3.42, 7.26], [0.95, 7.52, 7.27], [1.55, 2.92, 7.61], [6.08, 7.01, 7.62], [2.57, 2.42, 7.98], [5.06, 6.51, 7.98], [4.59, 3.97, 8.75], [3.03, 8.06, 8.75], [5.19, 1.39, 9.24], [2.43, 5.48, 9.23], [6.1, 0.88, 9.77], [1.53, 4.98, 9.77], [0.91, 0.36, 10.28], [0.62, 4.45, 10.28], [3.69, 7.64, 11.29], [3.94, 3.55, 11.3], [4.58, 7.1, 11.82], [3.05, 3.01, 11.82], [5.47, 6.59, 12.38], [2.16, 2.49, 12.38], [1.53, 8.15, 12.85], [6.1, 4.05, 12.85], [2.16, 5.61, 13.31], [5.47, 1.51, 13.31], [3.05, 5.08, 13.87], [4.58, 0.98, 13.87], [3.94, 4.52, 14.41], [3.69, 0.42, 14.41], [0.64, 3.6, 15.39], [0.89, 7.69, 15.39], [1.53, 3.04, 15.92], [6.1, 7.14, 15.92], [2.41, 2.51, 16.48], [5.22, 6.6, 16.48], [4.58, 4.07, 16.94], [3.05, 8.16, 16.94], [5.22, 1.53, 17.41], [2.41, 5.63, 17.41], [6.1, 1.0, 17.97], [1.53, 5.09, 17.97], [0.89, 0.44, 18.5], [0.64, 4.54, 18.5], [3.69, 7.71, 19.48], [3.94, 3.61, 19.48], [4.58, 7.15, 20.02], [3.05, 3.05, 20.02], [5.47, 6.62, 20.58], [2.16, 2.52, 20.58], [1.53, 8.18, 21.04], [6.1, 4.08, 21.04], [2.17, 5.65, 21.49], [5.47, 1.55, 21.54], [3.05, 5.14, 22.07], [4.58, 1.03, 22.09], [3.94, 4.61, 22.62], [3.68, 0.48, 22.62], [0.6, 3.78, 23.61], [0.93, 7.79, 23.62], [1.49, 3.2, 24.1], [0.01, 7.26, 24.13], [2.38, 2.64, 24.62], [5.21, 6.76, 24.68], [4.52, 4.27, 25.19], [3.07, 0.16, 25.18], [5.33, 1.65, 25.27], [2.29, 5.74, 25.44], [6.09, 1.25, 26.05], [1.48, 5.25, 26.13], [0.75, 0.85, 26.89], [0.67, 4.76, 26.85], [0.98, 3.08, 50.1], [5.51, 5.12, 49.94], [4.0, 3.07, 50.28], [4.05, 5.12, 47.98], [2.52, 3.08, 47.94], [0.99, 5.12, 47.95], [1.01, 3.08, 45.79], [5.58, 5.12, 45.79], [4.02, 3.08, 45.79], [4.05, 5.13, 43.63], [2.53, 3.08, 43.63], [0.97, 5.12, 43.63], [1.0, 3.08, 41.46], [5.58, 5.13, 41.46], [4.02, 3.08, 41.46], [4.05, 5.13, 39.28], [2.53, 3.08, 39.28], [0.97, 5.12, 39.28], [1.0, 3.08, 37.11], [5.58, 5.13, 37.11], [4.02, 3.08, 37.11], [4.05, 5.13, 34.93], [2.53, 3.08, 34.93], [0.97, 5.12, 34.93], [1.0, 3.09, 32.77], [5.57, 5.13, 32.75], [4.02, 3.08, 32.75], [4.07, 5.13, 30.53], [2.49, 3.08, 30.58], [0.97, 5.12, 30.58], [1.01, 3.02, 28.42], [5.59, 5.11, 28.45], [3.98, 3.04, 28.35], [0.98, 7.18, 50.1], [5.51, 1.02, 49.94], [4.0, 7.17, 50.28], [4.05, 1.03, 47.98], [2.52, 7.17, 47.94], [0.99, 1.03, 47.95], [1.01, 7.17, 45.79], [5.58, 1.03, 45.79], [4.02, 7.17, 45.79], [4.05, 1.03, 43.63], [2.53, 7.17, 43.63], [0.97, 1.03, 43.63], [1.0, 7.17, 41.46], [5.58, 1.03, 41.46], [4.02, 7.17, 41.46], [4.05, 1.03, 39.28], [2.53, 7.17, 39.28], [0.97, 1.03, 39.28], [1.0, 7.17, 37.11], [5.58, 1.03, 37.11], [4.02, 7.17, 37.11], [4.05, 1.03, 34.93], [2.53, 7.17, 34.93], [0.97, 1.03, 34.93], [1.0, 7.16, 32.77], [5.57, 1.03, 32.78], [4.02, 7.16, 32.75], [4.06, 1.02, 30.59], [2.49, 7.17, 30.58], [0.98, 1.03, 30.65], [0.97, 7.23, 28.46], [5.56, 1.01, 28.64], [3.98, 7.17, 28.32]], "largest_force_eV_per_A": 0.077}, "run_times": ["structure search with the learned potential PET-MAD and D3 (136 atoms): 481 s on 16 vCPUs (AMD EPYC).", "r²SCAN+rVV10 potentials and edges of a bulk crystal in our DFT code, 2 runs (3 to 14 atoms): 5 to 7 s each on 16 vCPUs (AMD EPYC).", "HSE06 band edges of a bulk crystal in our DFT code, 2 runs (3 to 14 atoms): 13 to 17 s each on 16 vCPUs (AMD EPYC).", "r²SCAN+rVV10 relaxation of a slab in our DFT code, 3 runs (66 to 136 atoms): 87 to 1,113 s each on 16 vCPUs (Intel Xeon).", "r²SCAN+rVV10 single point of a slab in our DFT code, 3 runs (66 to 136 atoms): 44 to 238 s each on 16 vCPUs (Intel Xeon)."]}